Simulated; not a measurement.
{"material": "P4₂/nmc HfO₂(001) on P-4m2 InGaP₂(001) [zincblende (100)]", "family": "junctions of semiconductors and insulators", "design": {"substrate": "InGaP2", "film": "HfO2 P4_2/nmc", "fit": 1}, "method": "One abrupt interface between two stoichiometric slabs in vacuum, at 0 K, with the film strained to the substrate. Indices are on the axes of each space group's standard setting. Each crystal was relaxed beforehand in r²SCAN+rVV10 in VASP. The learned potential PET-MAD ranked its faces and endings, and with D3 chose the arrangement, and but for magnetic metals and some other magnets set the film's thinning and inner displacements and each slab's far face, which DFT holds as they are. r²SCAN+rVV10 in our DFT code (PAW, 480 eV, dipole correction) relaxed up to 6 Å on each side of the interface, and the same atoms of each slab alone, for up to three pairs of endings. The values are those of the pair with the highest work of separation less the cost of its two cuts, which is the potential's less what the bare slabs gain in DFT. Band edges are those of the unstrained bulk crystals in HSE06, plus any spin–orbit shift from r²SCAN in VASP, lined up by the atoms' potentials in each slab's middle, and followed to the interface along any field there.", "check_against_measurements": {"summary": "The valence offsets were compared with published measurements on 103 pairs, whatever face was measured, and the conduction offsets on 40, many of them derived from measured gaps. They were 0.91 and 0.93 eV off (root mean square). Half of the valence offsets were within 0.38 eV, but 19 missed by over 1 eV, and the worst by 3.9 eV. Sorted afterwards, those with a face that is said to be made neutral by a partly filled plane, or with a warning of a field, did no better than predicting no change, and those with a gap of over 6 eV were about 1.2 eV off. The work and the dipole are unchecked. About a fifth of the library was added after this comparison: most of its magnets, ordered alloys and semimetals, every crystal of over 24 atoms, and those with Pr, Nd or a noble gas.", "properties": {"valence offset": {"bar": "missed, with a mean error in a change of 0.92 eV, against a bar of 0.35 and 1.76 for predicting no change", "least_change_taken_as_resolved": "0.95 eV"}, "conduction offset": {"bar": "missed, with a mean error in a change of 0.70 eV, against a bar of 0.35 and 1.42 for predicting no change", "least_change_taken_as_resolved": "0.95 eV"}}}, "warnings": ["Under this face, InGaP₂'s ordered cell has planes with unlike shares of In and Ga, where a random alloy's are alike. So its bare levels and the values belong to this ordering and ending, and needn't be the alloy's.", "InGaP₂ is a small ordered cell, which stands for a crystal whose mixed atoms are usually disordered. Its gap and band edges may differ from a random one's by a few tenths of an eV.", "Nothing tests how far the two crystals would react in time, or whether this interface could be grown. Other faces, endings or oxygen contents can give very different values."], "caution": "Some of these results are doubtful; see the notes after them.", "substrate": {"formula": "InGaP2", "space_group": "P-4m2", "lattice_lengths_A": [3.985, 3.985, 5.709], "face": "(001)", "cells_in_the_ending": 2, "outer_planes_before_relaxing": "Ga, P₂ at 1.3 Å, In₂ at 2.9 Å", "on_the_relaxed_bare_face": "each element's outermost atom lies at a depth of 0.0 Å for Ga, 0.1 Å for P and 1.7 Å for In", "hse06_gap_eV": 1.78, "r2scan_rvv10_gap_without_spin_orbit_coupling_eV": 1.39, "spin_orbit_coupling_included": true, "bare_ionisation_energy_eV": 5.33, "bare_electron_affinity_eV": 3.55}, "film": {"formula": "HfO2", "space_group": "P4_2/nmc", "lattice_lengths_A": [3.564, 3.564, 5.152], "face": "(001)", "cells_in_the_ending": 1, "outer_planes_before_relaxing": "O, Hf at 1.0 Å, O at 2.1 Å, O at 2.6 Å", "on_the_relaxed_bare_face": "each element's outermost atom lies at a depth of 0.0 Å for O and 0.9 Å for Hf", "note": "The lattice lengths are the unstrained crystal's, and the bare levels the strained film's.", "hse06_gap_eV": 6.3, "r2scan_rvv10_gap_without_spin_orbit_coupling_eV": 5.16, "spin_orbit_coupling_included": true, "bare_ionisation_energy_eV": 9.07, "bare_electron_affinity_eV": 2.76}, "fit": "5 cells of HfO₂(001) on 4 of InGaP₂(001), with [120] along [010], in 63.5 Å² and 169 atoms; the film is strained by +0.0% and +0.0% in the plane and +0.2% along its normal", "values": {"valence_offset_eV": -4.18, "conduction_offset_eV": 0.34, "work_of_separation_J_per_m2": 0.61, "shortest_distance_across_A": 1.94, "interface_dipole_eV": -0.44, "alignment": "straddling (type I), with the lower conduction edge in InGaP₂ and the higher valence edge in InGaP₂"}, "standard_errors": {}, "definitions": {"valence_offset_eV": "The film's valence edge less the substrate's.", "conduction_offset_eV": "The film's conduction edge less the substrate's.", "work_of_separation_J_per_m2": "The energy to part the interface into two relaxed slabs, with the film still strained.", "shortest_distance_across_A": "The shortest distance between an atom of the substrate and one of the film.", "interface_dipole_eV": "How far joining raises the film's levels against the substrate's, from where a common vacuum level puts them."}, "search": ["the learned potential PET-MAD, with D3's dispersion, relaxed 32 placings of 2 pairs of endings, and has a work of separation of 0.66 J/m² for this one", "InGaP₂(001) is made neutral by a partly filled outer plane, and ends, before relaxing and in 2 cells of its face, in Ga, P₂ at 1.3 Å, In₂ at 2.9 Å", "HfO₂ ends, before relaxing and in one cell of its face, in O, Hf at 1.0 Å, O at 2.1 Å, O at 2.6 Å", "InGaP₂'s indices are on its ordered cell's axes, and its (001) is the (100) face of its parent zincblende"], "other_endings": ["in the same DFT with InGaP₂ ending in In, P₂ at 1.5 Å, Ga₂ at 2.9 Å, which ranks 0.28 J/m² behind: valence offset −4.58 eV, conduction offset −0.06 eV, dipole −0.41 eV and work of separation 0.40 J/m², with a bare ionisation energy of 4.90 eV for InGaP₂ and O–In nearest across (its joined cell's furthest atom, of In, moved 1.00 Å)"], "bonding": "shortest distance across 1.94 Å (O–Ga, the film's atom first); contacts within 1.17 times their covalent radii and 0.7 Å of both atoms' shortest: O–Ga 4.7 per nm² at 1.94–2.06 Å, Hf–P 3.1 per nm² at 2.79–2.92 Å", "structure": {"cell_A": [[0.0, 7.969, 0.0], [-7.969, 0.0, 0.0], [0.0, 0.0, 53.76]], "symbols": "Ga P P In In P P Ga Ga P P In In P P Ga Ga P P In In P P Ga Ga P P In In P P Ga Ga P P In In P P Ga Ga P P In In P P Ga Ga P P In In P P Ga Ga P P In In P P Ga O Hf O O Hf O O Hf O O Hf O O Hf O O Hf O O Hf O O Hf O O Hf O O Hf O O Hf O O Hf O O Hf O O Hf O O Hf O O Hf O O Hf O O Hf O O Hf O O Hf O O Hf O O Hf O O Hf O O Hf O O Hf O O Hf O O Hf O O Hf O O Hf O O Hf O O Hf O O Hf O O Hf O O Hf O O Hf O", "substrate_atoms": 64, "positions_from_the_learned_potential_A": [[-1.99, 5.98, 6.77], [-5.98, 4.18, 6.86], [-1.99, 3.79, 6.86], [-0.0, 7.97, 8.5], [-0.0, 3.98, 8.5], [-7.97, 5.97, 10.06], [-0.0, 1.99, 10.06], [-1.99, 5.98, 11.36], [-1.99, 1.99, 11.36], [-5.98, 3.98, 12.66], [-1.99, 3.98, 12.66], [0.0, 0.0, 14.21], [0.0, 3.98, 14.21], [0.0, 5.98, 15.76], [0.0, 1.99, 15.76], [-1.99, 5.98, 17.07], [-1.99, 1.99, 17.07], [-5.98, 3.98, 18.37], [-1.99, 3.98, 18.37], [0.0, 0.0, 19.92], [0.0, 3.98, 19.92], [0.0, 5.98, 21.47], [0.0, 1.99, 21.47], [-1.99, 5.98, 22.77], [-1.99, 1.99, 22.77], [-5.88, 3.99, 24.11], [-2.05, 3.98, 24.09], [-0.07, 7.9, 25.4], [-7.96, 3.88, 25.55], [-0.69, 5.92, 26.96], [-7.26, 1.81, 26.87], [-1.23, 1.82, 28.0], [-5.98, 1.99, 6.77], [-1.99, 0.19, 6.86], [-5.98, 7.78, 6.86], [-3.99, 3.98, 8.5], [-3.99, 7.97, 8.5], [-3.98, 1.99, 10.06], [-3.99, 5.97, 10.06], [-5.98, 1.99, 11.36], [-5.98, 5.98, 11.36], [-1.99, 0.0, 12.66], [-5.98, 0.0, 12.66], [-3.98, 3.98, 14.21], [-3.98, 0.0, 14.21], [-3.98, 1.99, 15.76], [-3.98, 5.98, 15.76], [-5.98, 1.99, 17.07], [-5.98, 5.98, 17.07], [-1.99, 0.0, 18.37], [-5.98, 0.0, 18.37], [-3.98, 3.98, 19.92], [-3.98, 0.0, 19.92], [-3.98, 1.99, 21.47], [-3.98, 5.98, 21.47], [-5.98, 1.99, 22.77], [-5.98, 5.98, 22.77], [-2.12, 0.01, 24.01], [-5.93, 7.97, 24.03], [-3.95, 4.09, 25.88], [-4.0, 0.17, 25.75], [-3.44, 2.06, 27.39], [-4.33, 6.2, 27.37], [-6.57, 6.28, 27.6], [-6.16, 4.23, 46.99], [-6.95, 2.64, 46.04], [-0.58, 3.43, 45.11], [-6.15, 4.23, 44.38], [-7.74, 5.06, 43.4], [-0.56, 3.46, 42.4], [-6.14, 4.25, 41.8], [-6.94, 2.66, 40.79], [-0.56, 3.46, 39.76], [-6.14, 4.26, 39.25], [-7.73, 5.05, 38.21], [-0.56, 3.46, 37.18], [-6.14, 4.26, 36.67], [-6.94, 2.66, 35.63], [-0.51, 3.56, 34.61], [-6.08, 4.33, 34.0], [-7.7, 5.09, 33.02], [-0.46, 3.4, 32.05], [-6.0, 4.27, 31.27], [-6.84, 2.62, 30.5], [-0.6, 3.13, 29.42], [-7.75, 1.04, 46.99], [-0.57, 7.42, 46.04], [-2.17, 0.24, 45.11], [-7.75, 1.04, 44.38], [-1.36, 1.87, 43.4], [-2.15, 0.27, 42.4], [-7.73, 1.07, 41.8], [-0.56, 7.44, 40.79], [-2.16, 0.27, 39.76], [-7.74, 1.07, 39.25], [-1.36, 1.87, 38.21], [-2.15, 0.27, 37.18], [-7.73, 1.07, 36.67], [-0.56, 7.44, 35.63], [-2.14, 0.32, 34.58], [-7.72, 1.14, 34.09], [-1.37, 1.8, 33.03], [-1.8, 0.07, 32.07], [-7.6, 1.04, 31.44], [-0.35, 7.39, 30.49], [-1.71, 0.46, 29.37], [-2.97, 2.64, 46.99], [-3.76, 1.04, 46.04], [-5.36, 1.83, 45.11], [-2.97, 2.64, 44.38], [-4.55, 3.46, 43.4], [-5.34, 1.86, 42.4], [-2.95, 2.66, 41.8], [-3.75, 1.07, 40.79], [-5.34, 1.86, 39.76], [-2.95, 2.66, 39.25], [-4.55, 3.46, 38.21], [-5.34, 1.86, 37.18], [-2.95, 2.66, 36.67], [-3.75, 1.07, 35.63], [-5.31, 1.93, 34.59], [-2.9, 2.72, 34.0], [-4.54, 3.45, 33.04], [-5.29, 1.86, 32.04], [-2.83, 2.41, 31.33], [-3.7, 1.11, 30.05], [-5.5, 1.68, 29.48], [-4.56, 7.42, 46.99], [-5.36, 5.82, 46.04], [-6.95, 6.62, 45.11], [-4.56, 7.42, 44.38], [-6.14, 0.27, 43.4], [-6.93, 6.64, 42.4], [-4.54, 7.44, 41.8], [-5.34, 5.85, 40.79], [-6.94, 6.65, 39.76], [-4.55, 7.44, 39.25], [-6.14, 0.27, 38.21], [-6.94, 6.65, 37.18], [-4.55, 7.44, 36.67], [-5.34, 5.85, 35.63], [-6.9, 6.71, 34.6], [-4.5, 7.53, 33.93], [-6.18, 0.33, 33.08], [-6.78, 6.67, 32.04], [-4.12, 7.38, 31.03], [-4.94, 5.71, 30.29], [-6.68, 6.59, 29.48], [-1.38, 5.83, 46.99], [-2.17, 4.23, 46.04], [-3.76, 5.02, 45.11], [-1.37, 5.83, 44.38], [-2.95, 6.65, 43.4], [-3.75, 5.05, 42.4], [-1.35, 5.85, 41.8], [-2.16, 4.26, 40.79], [-3.75, 5.05, 39.76], [-1.36, 5.85, 39.25], [-2.95, 6.65, 38.21], [-3.75, 5.05, 37.18], [-1.36, 5.85, 36.67], [-2.16, 4.26, 35.63], [-3.71, 5.14, 34.58], [-1.31, 5.91, 33.99], [-2.93, 6.67, 33.02], [-3.59, 4.99, 32.0], [-1.1, 5.71, 31.23], [-2.0, 4.07, 30.52], [-3.58, 4.51, 29.48]], "relaxed_positions_A": [[-1.99, 5.98, 6.77], [-5.98, 4.18, 6.86], [-1.99, 3.79, 6.86], [-0.0, 7.97, 8.5], [-0.0, 3.98, 8.5], [-7.97, 5.97, 10.06], [-0.0, 1.99, 10.06], [-1.99, 5.98, 11.36], [-1.99, 1.99, 11.36], [-5.98, 3.98, 12.66], [-1.99, 3.98, 12.66], [0.0, 0.0, 14.21], [0.0, 3.98, 14.21], [0.0, 5.98, 15.76], [0.0, 1.99, 15.76], [-1.99, 5.98, 17.07], [-1.99, 1.99, 17.07], [-5.98, 3.98, 18.37], [-1.99, 3.98, 18.37], [0.0, 0.0, 19.92], [0.0, 3.98, 19.92], [0.0, 5.98, 21.47], [0.0, 1.99, 21.47], [-1.99, 5.98, 22.77], [-1.99, 1.99, 22.77], [-5.89, 4.01, 24.13], [-2.04, 3.98, 24.12], [-0.08, 7.9, 25.44], [-7.95, 3.87, 25.59], [-0.7, 5.9, 27.05], [-7.21, 1.79, 26.93], [-1.22, 1.82, 27.95], [-5.98, 1.99, 6.77], [-1.99, 0.19, 6.86], [-5.98, 7.78, 6.86], [-3.99, 3.98, 8.5], [-3.99, 7.97, 8.5], [-3.98, 1.99, 10.06], [-3.99, 5.97, 10.06], [-5.98, 1.99, 11.36], [-5.98, 5.98, 11.36], [-1.99, 0.0, 12.66], [-5.98, 0.0, 12.66], [-3.98, 3.98, 14.21], [-3.98, 0.0, 14.21], [-3.98, 1.99, 15.76], [-3.98, 5.98, 15.76], [-5.98, 1.99, 17.07], [-5.98, 5.98, 17.07], [-1.99, 0.0, 18.37], [-5.98, 0.0, 18.37], [-3.98, 3.98, 19.92], [-3.98, 0.0, 19.92], [-3.98, 1.99, 21.47], [-3.98, 5.98, 21.47], [-5.98, 1.99, 22.77], [-5.98, 5.98, 22.77], [-2.11, 0.0, 24.04], [-5.94, 7.96, 24.06], [-3.95, 4.11, 25.86], [-4.01, 0.18, 25.74], [-3.44, 2.07, 27.39], [-4.32, 6.22, 27.41], [-6.57, 6.32, 27.58], [-6.16, 4.28, 46.96], [-6.95, 2.68, 46.01], [-0.58, 3.48, 45.08], [-6.15, 4.28, 44.34], [-7.74, 5.1, 43.37], [-0.56, 3.5, 42.37], [-6.14, 4.3, 41.77], [-6.94, 2.71, 40.76], [-0.56, 3.51, 39.73], [-6.14, 4.3, 39.22], [-7.74, 5.1, 38.18], [-0.56, 3.51, 37.15], [-6.14, 4.3, 36.64], [-6.94, 2.71, 35.6], [-0.53, 3.57, 34.61], [-6.11, 4.33, 33.98], [-7.72, 5.11, 32.98], [-0.49, 3.42, 32.05], [-6.04, 4.33, 31.22], [-6.84, 2.63, 30.46], [-0.6, 3.13, 29.41], [-7.75, 1.09, 46.96], [-0.58, 7.47, 46.01], [-2.17, 0.29, 45.08], [-7.75, 1.09, 44.34], [-1.36, 1.92, 43.37], [-2.15, 0.32, 42.37], [-7.73, 1.11, 41.77], [-0.56, 7.49, 40.76], [-2.16, 0.32, 39.73], [-7.74, 1.12, 39.22], [-1.36, 1.91, 38.18], [-2.16, 0.32, 37.15], [-7.73, 1.12, 36.64], [-0.56, 7.49, 35.6], [-2.17, 0.32, 34.57], [-7.75, 1.14, 34.08], [-1.38, 1.81, 32.97], [-1.8, 0.07, 32.06], [-7.63, 1.06, 31.41], [-0.34, 7.39, 30.45], [-1.7, 0.46, 29.35], [-2.97, 2.69, 46.96], [-3.76, 1.09, 46.01], [-5.36, 1.88, 45.08], [-2.97, 2.69, 44.34], [-4.55, 3.51, 43.37], [-5.34, 1.91, 42.37], [-2.95, 2.71, 41.77], [-3.75, 1.12, 40.76], [-5.34, 1.91, 39.73], [-2.95, 2.71, 39.22], [-4.55, 3.51, 38.18], [-5.34, 1.91, 37.15], [-2.95, 2.71, 36.64], [-3.75, 1.12, 35.6], [-5.33, 1.93, 34.6], [-2.93, 2.71, 33.99], [-4.54, 3.49, 33.01], [-5.38, 1.94, 32.07], [-2.85, 2.41, 31.32], [-3.65, 1.09, 29.99], [-5.46, 1.69, 29.52], [-4.57, 7.47, 46.96], [-5.36, 5.87, 46.01], [-6.95, 6.66, 45.08], [-4.56, 7.47, 44.34], [-6.14, 0.32, 43.37], [-6.94, 6.69, 42.37], [-4.54, 7.49, 41.77], [-5.35, 5.9, 40.76], [-6.94, 6.69, 39.73], [-4.55, 7.49, 39.22], [-6.14, 0.32, 38.18], [-6.94, 6.69, 37.15], [-4.55, 7.49, 36.64], [-5.35, 5.9, 35.6], [-6.92, 6.72, 34.6], [-4.53, 7.52, 33.92], [-6.2, 0.37, 33.05], [-6.85, 6.71, 32.05], [-4.13, 7.39, 31.04], [-4.93, 5.73, 30.23], [-6.64, 6.67, 29.48], [-1.38, 5.87, 46.96], [-2.17, 4.28, 46.01], [-3.77, 5.07, 45.08], [-1.37, 5.87, 44.34], [-2.96, 6.7, 43.37], [-3.75, 5.1, 42.37], [-1.36, 5.9, 41.77], [-2.16, 4.3, 40.76], [-3.75, 5.1, 39.73], [-1.36, 5.9, 39.22], [-2.95, 6.7, 38.18], [-3.75, 5.1, 37.15], [-1.36, 5.9, 36.64], [-2.16, 4.3, 35.6], [-3.74, 5.13, 34.58], [-1.34, 5.9, 33.97], [-2.95, 6.69, 32.97], [-3.59, 5.0, 31.99], [-1.12, 5.72, 31.21], [-2.0, 4.07, 30.48], [-3.59, 4.48, 29.48]], "largest_force_eV_per_A": 0.016}, "notes_on_the_results": {"warnings": ["InGaP₂'s bare levels, and so the dipole, are those of its partly filled plane, and may be far from a real surface's. So may the line-up, where the crystals hardly bond."]}, "run_times": ["structure search with the learned potential PET-MAD and D3 (169 atoms): 505 s on 16 vCPUs (AMD EPYC).", "r²SCAN+rVV10 potentials and edges of a bulk crystal in our DFT code, 2 runs (4 to 6 atoms): 4 to 5 s each on 16 vCPUs (AMD EPYC).", "HSE06 band edges of a bulk crystal in our DFT code, 2 runs (4 to 6 atoms): 7 to 8 s each on 16 vCPUs (AMD EPYC).", "r²SCAN+rVV10 relaxation of a slab in our DFT code, 5 runs (64 to 169 atoms): 52 to 819 s each on 16 vCPUs (AMD EPYC, Intel Xeon).", "r²SCAN+rVV10 single point of a slab in our DFT code, 5 runs (64 to 169 atoms): 51 to 570 s each on 16 vCPUs (AMD EPYC)."]}